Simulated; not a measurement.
{"material": "Pm-3m KTaO₃(110) on R-3m RbLuSe₂(11-20)", "family": "junctions of semiconductors and insulators", "design": {"substrate": "RbLuSe2", "film": "KTaO3", "fit": 1}, "method": "One abrupt interface between two stoichiometric slabs in vacuum, at 0 K, with the film strained to the substrate. Indices are on the axes of each space group's standard setting. Each crystal was relaxed beforehand in r²SCAN+rVV10 in VASP. The learned potential PET-MAD ranked its faces and endings, and with D3 chose the arrangement, and but for magnetic metals and some other magnets set the film's thinning and inner displacements and each slab's far face, which DFT holds as they are. r²SCAN+rVV10 in our DFT code (PAW, 480 eV, dipole correction) relaxed up to 6 Å on each side of the interface, and the same atoms of each slab alone, for up to three pairs of endings. The values are those of the pair with the highest work of separation less the cost of its two cuts, which is the potential's less what the bare slabs gain in DFT. Band edges are those of the unstrained bulk crystals in HSE06, plus any spin–orbit shift from r²SCAN in VASP, lined up by the atoms' potentials in each slab's middle, and followed to the interface along any field there.", "check_against_measurements": {"summary": "The valence offsets were compared with published measurements on 103 pairs, whatever face was measured, and the conduction offsets on 40, many of them derived from measured gaps. They were 0.91 and 0.93 eV off (root mean square). Half of the valence offsets were within 0.38 eV, but 19 missed by over 1 eV, and the worst by 3.9 eV. Sorted afterwards, those with a face that is said to be made neutral by a partly filled plane, or with a warning of a field, did no better than predicting no change, and those with a gap of over 6 eV were about 1.2 eV off. The work and the dipole are unchecked. About a fifth of the library was added after this comparison: most of its magnets, ordered alloys and semimetals, every crystal of over 24 atoms, and those with Pr, Nd or a noble gas.", "properties": {"valence offset": {"bar": "missed, with a mean error in a change of 0.92 eV, against a bar of 0.35 and 1.76 for predicting no change", "least_change_taken_as_resolved": "0.95 eV"}, "conduction offset": {"bar": "missed, with a mean error in a change of 0.70 eV, against a bar of 0.35 and 1.42 for predicting no change", "least_change_taken_as_resolved": "0.95 eV"}}}, "known_limit": "Where our DFT code holds a lanthanide's 4f shell in the core, it uses pslibrary's PAW files with an added f projector. That projector was set by agreement with VASP, so a repeat in VASP isn't wholly independent.", "warnings": ["The 4f electrons of Lu are held in the core, as for a trivalent atom, by pslibrary's PAW files with an added f projector that was set by agreement with VASP.", "Nothing tests how far the two crystals would react in time, or whether this interface could be grown. Other faces, endings or oxygen contents can give very different values."], "caution": "Some of these results are doubtful; see the notes after them.", "substrate": {"formula": "RbLuSe2", "space_group": "R-3m", "lattice_lengths_A": [4.111, 4.111, 23.668], "face": "(11-20)", "cells_in_the_ending": 1, "outer_planes_before_relaxing": "RbLuSe₂, RbLuSe₂ at 2.1 Å", "on_the_relaxed_bare_face": "each element's outermost atom lies at a depth of 0.0 Å for Rb, 0.3 Å for Se and 0.9 Å for Lu", "hse06_gap_eV": 2.65, "r2scan_rvv10_gap_without_spin_orbit_coupling_eV": 2.34, "spin_orbit_coupling_included": true, "bare_ionisation_energy_eV": 4.86, "bare_electron_affinity_eV": 2.2}, "film": {"formula": "KTaO3", "space_group": "Pm-3m", "lattice_lengths_A": [3.982, 3.982, 3.982], "face": "(110)", "cells_in_the_ending": 1, "outer_planes_before_relaxing": "O, KTaO at 1.4 Å, O₂ at 2.8 Å (the cut goes through a plane of O₂, and leaves it partly filled, with O)", "on_the_relaxed_bare_face": "each element's outermost atom lies at a depth of 0.0 Å for O, 0.8 Å for K and 1.4 Å for Ta", "note": "The lattice lengths are the unstrained crystal's, and the bare levels the strained film's.", "hse06_gap_eV": 3.43, "r2scan_rvv10_gap_without_spin_orbit_coupling_eV": 2.63, "spin_orbit_coupling_included": true, "bare_ionisation_energy_eV": 7.61, "bare_electron_affinity_eV": 4.18}, "fit": "5 cells of KTaO₃(110) on 2 of RbLuSe₂(11-20), with [1-11] along [1-100], in 112.4 Å² and 247 atoms; the film is strained by +3.2% and −2.9% in the plane and −0.2% along its normal", "values": {"valence_offset_eV": -3.09, "conduction_offset_eV": -2.32, "work_of_separation_J_per_m2": 0.58, "shortest_distance_across_A": 2.14, "interface_dipole_eV": -0.35, "alignment": "staggered (type II), with the lower conduction edge in KTaO₃ and the higher valence edge in RbLuSe₂"}, "standard_errors": {}, "definitions": {"valence_offset_eV": "The film's valence edge less the substrate's.", "conduction_offset_eV": "The film's conduction edge less the substrate's.", "work_of_separation_J_per_m2": "The energy to part the interface into two relaxed slabs, with the film still strained.", "shortest_distance_across_A": "The shortest distance between an atom of the substrate and one of the film.", "interface_dipole_eV": "How far joining raises the film's levels against the substrate's, from where a common vacuum level puts them."}, "search": ["the learned potential PET-MAD, with D3's dispersion, relaxed 32 placings, and has a work of separation of 0.73 J/m² for this one", "RbLuSe₂ ends, before relaxing and in one cell of its face, in RbLuSe₂, RbLuSe₂ at 2.1 Å", "KTaO₃ ends, before relaxing and in one cell of its face, in O, KTaO at 1.4 Å, O₂ at 2.8 Å (the cut goes through a plane of O₂, and leaves it partly filled, with O)"], "other_endings": [], "bonding": "shortest distance across 2.14 Å (O–Lu, the film's atom first); contacts within 1.17 times their covalent radii and 0.7 Å of both atoms' shortest: O–Lu 1.8 per nm² at 2.14–2.28 Å, O–Rb 2.7 per nm² at 2.78–3.35 Å, K–Se 3.6 per nm² at 3.04–3.34 Å, K–Rb 0.9 per nm² at 3.41 Å, Ta–Rb 0.9 per nm² at 3.99 Å", "structure": {"cell_A": [[7.12, 0.0, 0.0], [-2.373, 15.779, 0.0], [0.0, 0.0, 51.84]], "symbols": "Rb Lu Se Se Rb Lu Se Se Rb Lu Se Se Rb Lu Se Se Rb Lu Se Se Rb Lu Se Se Rb Lu Se Se Rb Lu Se Se Rb Lu Se Se Rb Lu Se Se Rb Lu Se Se Rb Lu Se Se Rb Lu Se Se Rb Lu Se Se Rb Lu Se Se Rb Lu Se Se Rb Lu Se Se Rb Lu Se Se O K Ta O O O K Ta O O O K Ta O O O K Ta O O O K Ta O O O K Ta O O O K Ta O O O K Ta O O O K Ta O O O K Ta O O O K Ta O O O K Ta O O O K Ta O O O K Ta O O O K Ta O O O K Ta O O O K Ta O O O K Ta O O O K Ta O O O K Ta O O O K Ta O O O K Ta O O O K Ta O O O K Ta O O O K Ta O O O K Ta O O O K Ta O O O K Ta O O O K Ta O O O K Ta O O O K Ta O O O K Ta O O O K Ta O O O K Ta O O O K Ta O O", "substrate_atoms": 72, "positions_from_the_learned_potential_A": [[-2.37, 15.78, 6.71], [4.74, 3.95, 7.55], [2.57, 2.53, 6.99], [-0.2, 5.36, 6.98], [1.19, 15.78, 9.0], [1.19, 3.94, 8.98], [6.01, 2.31, 9.22], [3.48, 5.58, 9.22], [-2.37, 15.78, 11.27], [4.75, 3.95, 11.28], [2.38, 2.43, 11.19], [-0.01, 5.46, 11.19], [3.56, 0.0, 13.26], [1.19, 3.94, 13.26], [5.93, 2.42, 13.26], [3.56, 5.47, 13.26], [7.12, 0.0, 15.32], [4.75, 3.94, 15.32], [2.37, 2.42, 15.32], [-0.0, 5.47, 15.32], [3.56, 0.0, 17.38], [1.19, 3.94, 17.38], [5.93, 2.42, 17.38], [3.56, 5.47, 17.38], [0.01, 0.02, 19.36], [4.73, 3.94, 19.45], [2.39, 2.39, 19.41], [-0.0, 5.44, 19.37], [1.26, 15.71, 21.76], [1.19, 3.95, 21.59], [5.99, 2.28, 21.44], [3.54, 5.47, 21.49], [-2.34, 15.66, 23.72], [4.85, 3.8, 23.33], [2.4, 2.42, 23.57], [-0.18, 5.53, 23.3], [2.37, 7.89, 6.71], [-0.0, 11.84, 7.55], [4.94, 10.42, 6.99], [2.17, 13.25, 6.98], [-1.19, 7.89, 9.0], [3.56, 11.83, 8.98], [1.26, 10.2, 9.22], [-1.26, 13.47, 9.22], [2.38, 7.89, 11.27], [-0.0, 11.83, 11.28], [4.75, 10.32, 11.19], [2.36, 13.35, 11.19], [5.93, 7.89, 13.26], [3.56, 11.83, 13.26], [1.19, 10.31, 13.26], [-1.19, 13.36, 13.26], [2.37, 7.89, 15.32], [-0.0, 11.83, 15.32], [4.75, 10.31, 15.32], [2.37, 13.36, 15.32], [5.93, 7.89, 17.38], [3.56, 11.83, 17.38], [1.19, 10.31, 17.38], [-1.19, 13.36, 17.38], [2.36, 7.9, 19.51], [0.01, 11.84, 19.45], [4.75, 10.32, 19.36], [2.37, 13.38, 19.41], [5.93, 7.86, 21.36], [3.54, 11.78, 21.57], [1.16, 10.35, 21.46], [-1.27, 13.51, 21.4], [2.24, 8.02, 23.6], [-0.2, 12.1, 23.41], [5.03, 10.26, 23.26], [2.34, 13.11, 23.67], [3.71, 0.09, 45.13], [6.23, 0.76, 44.36], [2.88, 0.76, 43.69], [-0.99, 15.14, 43.79], [1.39, 1.72, 42.54], [3.87, 0.06, 42.3], [-0.76, 15.02, 40.95], [0.47, 2.37, 41.0], [6.32, 0.82, 40.96], [3.97, 0.02, 39.59], [1.6, 1.6, 39.59], [6.35, 0.81, 38.18], [2.79, 0.81, 38.18], [-0.77, 15.01, 38.18], [1.6, 1.6, 36.78], [3.97, 0.02, 36.78], [-0.77, 15.01, 35.37], [0.41, 2.39, 35.37], [6.35, 0.81, 35.37], [3.97, 0.02, 33.97], [1.6, 1.6, 33.97], [6.35, 0.81, 32.56], [2.79, 0.81, 32.56], [-0.77, 15.01, 32.56], [1.56, 1.6, 31.09], [3.94, 0.03, 31.14], [-0.82, 15.03, 29.74], [0.45, 2.39, 29.73], [6.24, 0.85, 29.71], [3.79, 0.04, 28.38], [1.33, 1.67, 28.21], [6.19, 0.9, 26.85], [2.85, 0.8, 26.96], [-1.07, 15.19, 26.71], [3.89, 0.16, 25.65], [6.08, 3.25, 45.13], [1.49, 3.92, 44.36], [5.25, 3.91, 43.69], [3.75, 2.52, 43.79], [3.76, 4.87, 42.54], [6.24, 3.22, 42.3], [3.98, 2.39, 40.95], [2.85, 5.53, 41.0], [1.58, 3.98, 40.96], [6.35, 3.17, 39.59], [3.97, 4.75, 39.59], [1.6, 3.96, 38.18], [5.16, 3.97, 38.18], [3.97, 2.39, 38.18], [3.97, 4.75, 36.78], [6.35, 3.17, 36.78], [3.97, 2.39, 35.37], [2.79, 5.54, 35.37], [1.6, 3.96, 35.37], [6.35, 3.17, 33.97], [3.97, 4.75, 33.97], [1.6, 3.96, 32.56], [5.16, 3.97, 32.56], [3.97, 2.39, 32.56], [3.95, 4.75, 31.11], [6.29, 3.2, 31.12], [3.93, 2.39, 29.79], [2.79, 5.56, 29.8], [1.55, 4.0, 29.74], [6.23, 3.21, 28.29], [3.78, 4.96, 28.18], [1.19, 3.94, 25.95], [5.08, 4.0, 27.09], [3.69, 2.54, 27.11], [5.46, 3.44, 25.35], [3.71, 9.56, 45.13], [-0.89, 10.23, 44.36], [2.88, 10.22, 43.69], [1.38, 8.83, 43.79], [1.39, 11.18, 42.54], [3.87, 9.53, 42.3], [1.61, 8.7, 40.95], [0.47, 11.84, 41.0], [-0.8, 10.29, 40.96], [3.97, 9.49, 39.59], [1.6, 11.06, 39.59], [-0.77, 10.28, 38.18], [2.79, 10.28, 38.18], [1.6, 8.7, 38.18], [1.6, 11.06, 36.78], [3.97, 9.49, 36.78], [1.6, 8.7, 35.37], [0.41, 11.85, 35.37], [-0.77, 10.28, 35.37], [3.97, 9.49, 33.97], [1.6, 11.06, 33.97], [-0.77, 10.28, 32.56], [2.79, 10.28, 32.56], [1.6, 8.7, 32.56], [1.56, 11.08, 31.09], [3.92, 9.52, 31.15], [1.57, 8.74, 29.81], [0.43, 11.86, 29.75], [-0.86, 10.33, 29.7], [3.8, 9.52, 28.41], [1.37, 11.23, 28.19], [-1.05, 10.21, 26.52], [2.78, 10.25, 27.06], [1.21, 8.89, 26.98], [3.47, 9.39, 25.65], [1.34, 6.4, 45.13], [3.86, 7.08, 44.36], [0.5, 7.07, 43.69], [6.13, 5.67, 43.79], [-0.99, 8.03, 42.54], [1.5, 6.38, 42.3], [-0.76, 5.55, 40.95], [5.22, 8.68, 41.0], [3.95, 7.13, 40.96], [1.6, 6.33, 39.59], [-0.77, 7.91, 39.59], [3.97, 7.12, 38.18], [0.41, 7.12, 38.18], [-0.77, 5.54, 38.18], [-0.77, 7.91, 36.78], [1.6, 6.33, 36.78], [-0.77, 5.54, 35.37], [5.16, 8.7, 35.37], [3.97, 7.12, 35.37], [1.6, 6.33, 33.97], [-0.77, 7.91, 33.97], [3.97, 7.12, 32.56], [0.41, 7.12, 32.56], [-0.77, 5.54, 32.56], [-0.78, 7.93, 31.1], [1.58, 6.33, 31.18], [-0.8, 5.55, 29.79], [5.19, 8.7, 29.74], [3.9, 7.16, 29.79], [1.45, 6.46, 28.54], [-1.04, 7.98, 28.22], [4.03, 7.15, 26.65], [0.54, 7.07, 27.08], [6.22, 5.63, 26.91], [1.65, 6.45, 25.8], [-1.04, 12.71, 45.13], [1.49, 13.39, 44.36], [-1.87, 13.38, 43.69], [3.75, 11.99, 43.79], [3.76, 14.34, 42.54], [-0.88, 12.69, 42.3], [3.98, 11.86, 40.95], [2.85, 15.0, 41.0], [1.58, 13.44, 40.96], [-0.77, 12.64, 39.59], [3.97, 14.22, 39.59], [1.6, 13.43, 38.18], [-1.96, 13.43, 38.18], [3.97, 11.85, 38.18], [3.97, 14.22, 36.78], [-0.77, 12.64, 36.78], [3.97, 11.85, 35.37], [2.79, 15.01, 35.37], [1.6, 13.43, 35.37], [-0.77, 12.64, 33.97], [3.97, 14.22, 33.97], [1.6, 13.43, 32.56], [-1.96, 13.43, 32.56], [3.97, 11.85, 32.56], [3.94, 14.23, 31.09], [-0.84, 12.68, 31.1], [3.96, 11.89, 29.75], [2.8, 15.01, 29.74], [1.54, 13.47, 29.73], [-0.85, 12.75, 28.26], [3.82, 14.31, 28.17], [1.55, 13.49, 26.67], [-1.91, 13.4, 26.93], [3.84, 11.93, 26.9], [-1.01, 12.8, 25.37]], "relaxed_positions_A": [[-2.37, 15.78, 6.71], [4.74, 3.95, 7.55], [2.57, 2.53, 6.99], [-0.2, 5.36, 6.98], [1.19, 15.78, 9.0], [1.19, 3.94, 8.98], [6.01, 2.31, 9.22], [3.48, 5.58, 9.22], [-2.37, 15.78, 11.27], [4.75, 3.95, 11.28], [2.38, 2.43, 11.19], [-0.01, 5.46, 11.19], [3.56, 0.0, 13.26], [1.19, 3.94, 13.26], [5.93, 2.42, 13.26], [3.56, 5.47, 13.26], [7.12, 0.0, 15.32], [4.75, 3.94, 15.32], [2.37, 2.42, 15.32], [0.0, 5.47, 15.32], [3.56, 0.0, 17.38], [1.19, 3.94, 17.38], [5.93, 2.42, 17.38], [3.56, 5.47, 17.38], [0.0, 0.01, 19.33], [4.73, 3.92, 19.39], [2.38, 2.4, 19.46], [-0.0, 5.4, 19.41], [1.24, 15.7, 21.73], [1.18, 3.93, 21.58], [5.99, 2.28, 21.45], [3.52, 5.44, 21.51], [-2.4, 15.67, 23.64], [4.83, 3.82, 23.29], [2.42, 2.37, 23.68], [-0.18, 5.51, 23.34], [2.37, 7.89, 6.71], [-0.0, 11.84, 7.55], [4.94, 10.42, 6.99], [2.17, 13.25, 6.98], [-1.19, 7.89, 9.0], [3.56, 11.83, 8.98], [1.26, 10.2, 9.22], [-1.26, 13.47, 9.22], [2.38, 7.89, 11.27], [-0.0, 11.83, 11.28], [4.75, 10.32, 11.19], [2.36, 13.35, 11.19], [5.93, 7.89, 13.26], [3.56, 11.83, 13.26], [1.19, 10.31, 13.26], [-1.19, 13.36, 13.26], [2.37, 7.89, 15.32], [0.0, 11.83, 15.32], [4.75, 10.31, 15.32], [2.37, 13.36, 15.32], [5.93, 7.89, 17.38], [3.56, 11.83, 17.38], [1.19, 10.31, 17.38], [-1.19, 13.36, 17.38], [2.35, 7.89, 19.47], [0.01, 11.84, 19.39], [4.75, 10.33, 19.4], [2.37, 13.35, 19.46], [5.93, 7.85, 21.34], [3.54, 11.76, 21.55], [1.15, 10.36, 21.48], [-1.28, 13.49, 21.42], [2.29, 7.98, 23.55], [-0.17, 12.07, 23.37], [5.05, 10.24, 23.29], [2.38, 13.05, 23.74], [3.69, 0.11, 45.09], [6.21, 0.79, 44.32], [2.86, 0.78, 43.65], [-1.01, 15.16, 43.75], [1.37, 1.74, 42.5], [3.85, 0.09, 42.27], [-0.78, 15.04, 40.91], [0.46, 2.4, 40.96], [6.31, 0.84, 40.92], [3.96, 0.04, 39.55], [1.58, 1.62, 39.55], [6.33, 0.83, 38.14], [2.77, 0.83, 38.14], [-0.79, 15.03, 38.14], [1.58, 1.62, 36.74], [3.96, 0.04, 36.74], [-0.79, 15.03, 35.33], [0.4, 2.41, 35.33], [6.33, 0.83, 35.33], [3.96, 0.04, 33.93], [1.58, 1.62, 33.93], [6.33, 0.83, 32.52], [2.77, 0.83, 32.52], [-0.79, 15.03, 32.52], [1.55, 1.62, 31.09], [3.92, 0.05, 31.13], [-0.82, 15.06, 29.7], [0.44, 2.39, 29.69], [6.23, 0.88, 29.7], [3.78, 0.05, 28.37], [1.35, 1.66, 28.22], [6.25, 0.93, 26.78], [2.89, 0.8, 26.89], [-1.05, 15.2, 26.66], [4.0, 0.14, 25.67], [6.07, 3.27, 45.09], [1.47, 3.94, 44.32], [5.23, 3.93, 43.65], [3.74, 2.54, 43.75], [3.74, 4.89, 42.5], [6.23, 3.24, 42.27], [3.97, 2.42, 40.91], [2.83, 5.55, 40.96], [1.56, 4.0, 40.92], [6.33, 3.2, 39.55], [3.96, 4.77, 39.55], [1.58, 3.99, 38.14], [5.14, 3.99, 38.14], [3.96, 2.41, 38.14], [3.96, 4.77, 36.74], [6.33, 3.2, 36.74], [3.96, 2.41, 35.33], [2.77, 5.57, 35.33], [1.58, 3.99, 35.33], [6.33, 3.2, 33.93], [3.96, 4.77, 33.93], [1.58, 3.99, 32.52], [5.14, 3.99, 32.52], [3.96, 2.41, 32.52], [3.93, 4.77, 31.09], [6.27, 3.23, 31.1], [3.92, 2.39, 29.76], [2.77, 5.58, 29.76], [1.54, 4.02, 29.72], [6.25, 3.22, 28.26], [3.76, 4.99, 28.16], [1.17, 3.96, 25.95], [5.08, 4.03, 27.08], [3.71, 2.54, 27.11], [5.4, 3.52, 25.34], [3.69, 9.58, 45.09], [-0.91, 10.25, 44.32], [2.86, 10.24, 43.65], [1.36, 8.85, 43.75], [1.37, 11.21, 42.5], [3.85, 9.55, 42.27], [1.59, 8.73, 40.91], [0.46, 11.86, 40.96], [-0.81, 10.31, 40.92], [3.96, 9.51, 39.55], [1.58, 11.09, 39.55], [-0.79, 10.3, 38.14], [2.77, 10.3, 38.14], [1.58, 8.72, 38.14], [1.58, 11.09, 36.74], [3.96, 9.51, 36.74], [1.58, 8.72, 35.33], [0.4, 11.88, 35.33], [-0.79, 10.3, 35.33], [3.96, 9.51, 33.93], [1.58, 11.09, 33.93], [-0.79, 10.3, 32.52], [2.77, 10.3, 32.52], [1.58, 8.72, 32.52], [1.54, 11.1, 31.08], [3.91, 9.54, 31.13], [1.56, 8.77, 29.77], [0.42, 11.88, 29.72], [-0.87, 10.36, 29.7], [3.8, 9.53, 28.39], [1.36, 11.23, 28.18], [-1.05, 10.21, 26.47], [2.79, 10.27, 27.03], [1.2, 8.91, 26.95], [3.44, 9.42, 25.62], [1.32, 6.42, 45.09], [3.84, 7.1, 44.32], [0.48, 7.09, 43.65], [6.11, 5.7, 43.75], [-1.0, 8.05, 42.5], [1.48, 6.4, 42.27], [-0.78, 5.57, 40.91], [5.2, 8.71, 40.96], [3.93, 7.15, 40.92], [1.58, 6.35, 39.55], [-0.79, 7.93, 39.55], [3.96, 7.14, 38.14], [0.4, 7.14, 38.14], [-0.79, 5.57, 38.14], [-0.79, 7.93, 36.74], [1.58, 6.35, 36.74], [-0.79, 5.56, 35.33], [5.14, 8.72, 35.33], [3.96, 7.14, 35.33], [1.58, 6.35, 33.93], [-0.79, 7.93, 33.93], [3.96, 7.14, 32.52], [0.4, 7.14, 32.52], [-0.79, 5.57, 32.52], [-0.79, 7.95, 31.09], [1.57, 6.35, 31.17], [-0.8, 5.58, 29.75], [5.17, 8.71, 29.71], [3.9, 7.17, 29.79], [1.45, 6.5, 28.54], [-1.03, 8.0, 28.22], [4.05, 7.18, 26.62], [0.56, 7.07, 27.04], [6.22, 5.66, 26.91], [1.71, 6.44, 25.82], [-1.05, 12.74, 45.09], [1.47, 13.41, 44.32], [-1.89, 13.4, 43.65], [3.74, 12.01, 43.75], [3.74, 14.36, 42.5], [-0.89, 12.71, 42.27], [3.97, 11.88, 40.91], [2.83, 15.02, 40.96], [1.56, 13.47, 40.92], [-0.79, 12.66, 39.55], [3.96, 14.24, 39.55], [1.58, 13.45, 38.14], [-1.98, 13.45, 38.14], [3.96, 11.88, 38.14], [3.96, 14.24, 36.74], [-0.79, 12.66, 36.74], [3.96, 11.88, 35.33], [2.77, 15.03, 35.33], [1.58, 13.45, 35.33], [-0.79, 12.66, 33.93], [3.96, 14.24, 33.93], [1.58, 13.45, 32.52], [-1.98, 13.45, 32.52], [3.96, 11.88, 32.52], [3.94, 14.25, 31.07], [-0.84, 12.7, 31.09], [3.96, 11.91, 29.72], [2.79, 15.03, 29.68], [1.54, 13.48, 29.72], [-0.85, 12.78, 28.26], [3.81, 14.35, 28.16], [1.55, 13.49, 26.68], [-1.88, 13.4, 26.88], [3.85, 11.95, 26.9], [-0.96, 12.74, 25.4]], "largest_force_eV_per_A": 0.027}, "notes_on_the_results": {"warnings": ["KTaO₃'s bare levels, and so the dipole, are those of its partly filled plane, and may be far from a real surface's. So may the line-up, where the crystals hardly bond."]}, "run_times": ["structure search with the learned potential PET-MAD and D3 (247 atoms): 719 s on 16 vCPUs (AMD EPYC).", "r²SCAN+rVV10 potentials and edges of a bulk crystal in our DFT code (4 atoms): 6 s on 16 vCPUs (AMD EPYC).", "HSE06 band edges of a bulk crystal in our DFT code (4 atoms): 39 s on 16 vCPUs (AMD EPYC).", "r²SCAN+rVV10 potentials and edges of a bulk crystal in our DFT code (5 atoms): 4 s on 16 vCPUs (AMD EPYC).", "HSE06 band edges of a bulk crystal in our DFT code (5 atoms): 6 s on 16 vCPUs (AMD EPYC).", "r²SCAN+rVV10 relaxation of a slab in our DFT code, 2 runs (72 to 247 atoms): 419 to 14,122 s each on 16 vCPUs (AMD EPYC, Intel Xeon).", "r²SCAN+rVV10 single point of a slab in our DFT code (247 atoms): 911 s on 60 vCPUs (AMD EPYC).", "r²SCAN+rVV10 single point of a slab in our DFT code (72 atoms): 198 s on 16 vCPUs (AMD EPYC).", "r²SCAN+rVV10 relaxation of a slab in our DFT code (175 atoms): 225 s on 16 vCPUs (Intel Xeon).", "r²SCAN+rVV10 single point of a slab in our DFT code (175 atoms): 159 s on 16 vCPUs (AMD EPYC)."]}